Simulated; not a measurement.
{"formula": "Pd2RhS4", "space_group": "Imma", "property": "Bader charges", "method": {"name": "r²SCAN, with Bader's analysis of the density", "program": "our DFT code", "known_error": "In our tests on over 100 crystals, our DFT code's and VASP's mean charges of an element differed by 0.01 e in the median, and by about 0.3 e at most, in perchlorates, where our DFT code's match a calculation with all the electrons."}, "notes": ["Sites are numbered by element in the order of the structure's list, and are given only where an element's atoms differ by 0.05 e or more.", "A Bader charge is not an oxidation state: in a salt it's usually smaller, and in an alloy it also counts how the atoms share the space.", "Our own script averages the atoms' charges, and gives any maximum of the density on a bond between two like atoms of a non-metal or metalloid to those atoms.", "Electrons between the atoms, as in an electride, count as an atom's unless the density has a maximum there."], "structure": {"cell": {"a": 7.02, "b": 7.088, "c": 9.959}, "sites": [["Pd", "4a", 0, 0, 0], ["Pd", "4e", 0, 0.25, 0.6268], ["Rh", "4c", 0.25, 0.25, 0.25], ["S", "8h", 0, 0.0256, 0.2413], ["S", "8i", 0.2322, 0.25, 0.0122]], "relaxed_in": "r²SCAN", "starting_structure": "a guess, made by putting other elements into another crystal's structure, and relaxing or resizing it with learned potentials"}, "values": {"mean_charges_e": {"Pd": 0.44, "Rh": 0.61, "S": -0.37}, "charges_of_unlike_sites_e": {"Pd1": 0.54, "Pd2": 0.33}, "mean_basin_volumes_Å3": {"Pd": 17.1, "Rh": 13.8, "S": 19.0}}, "ground_state": {"method": "r²SCAN", "program": "our DFT code", "energy_above_hull_meV_per_atom": 69, "magnetic_order": "none"}, "run_times": {"this_property": ["Our DFT code, r²SCAN single point with Bader charges (14 atoms, 7×7×7 k-mesh): 9 s on 16 vCPUs (AMD EPYC)."]}}